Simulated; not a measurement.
{"formula": "PbAlAtO6", "space_group": "P312", "property": "effective masses", "method": {"name": "r²SCAN without spin–orbit coupling or phonons, as the bare bands' conductivity masses, averaged over each edge's carriers at 300 K", "program": "The DFT code and BoltzTraP2 26.3.1"}, "notes": ["A carrier's mass is the harmonic mean over directions.", "The distance to the next band is the least at one k-point, among the states within 0.1 eV of the edge.", "Coordinates of k are in the reciprocal axes of the conventional cell.", "The remaining notes are on the crystal's structure and ground state.", "Nearly all the compounds of At from which the hull is built are copies of like elements' compounds, so a missing competing phase is likelier than usual.", "Spin–orbit coupling, left out unless a result names it, is strong in At. In our r²SCAN tests it raised four astatides' formation energies by 0.2 eV per At atom, lowered KAtF₄'s by as much, and narrowed the astatides' gaps by up to 0.9 eV."], "caution": "Some of these results are doubtful; see the notes after them.", "values": {"electron_mass_mₑ": 0.47, "electron_masses_by_direction_mₑ": {"in the ab plane": 0.57, "along c": 0.34}, "electron_density_of_states_mass_mₑ": 0.44, "effective_density_of_conduction_states_at_300_K_per_cm3": 7.4e+18, "conduction_bottom_at": "A", "distance_to_the_next_conduction_band_eV": 4.66, "hole_mass_mₑ": 0.74, "hole_masses_by_direction_mₑ": {"in the ab plane": 0.98, "along c": 0.49}, "hole_density_of_states_mass_mₑ": 1.2, "effective_density_of_valence_states_at_300_K_per_cm3": 3.3e+19, "valence_top_at": "near k = (0.67, −0.33, 0.16)", "distance_to_the_next_valence_band_eV": 1.35}, "structure": {"cell": {"a": 5.199, "c": 5.437}, "sites": [["Pb", "1a", 0, 0, 0], ["Al", "1d", "1/3", "2/3", 0.5], ["At", "1f", "2/3", "1/3", 0.5], ["O", "6l", 0.0117, 0.3864, 0.7021]], "relaxed_in": "r²SCAN", "starting_structure": "a guess, made by putting other elements into another crystal's structure, with its cell estimated from like compounds, by learned potentials and a fit to DFT's volumes"}, "ground_state": {"method": "r²SCAN", "program": "dft", "energy_above_hull_meV_per_atom": 132, "magnetic_order": "none"}, "notes_on_the_results": {"notes": ["The gap of these bands, 0.58 eV, is well under HSE06's with spin–orbit coupling, 1.31, so their edges may be other states than the real ones, or have other shapes.", "The remaining notes are on the crystal's structure and ground state.", "At its size, the gap in r²SCAN is typically 20 to 40% too narrow, by our tests, and can be under half the real one."], "on_the_method": {"known_error": "These bands' gap is far from HSE06's, which our tests don't cover, and a light band's mass can then be off by a factor of two or more."}}, "run_times": {"this_property": ["r²SCAN single point with band energies, 4 runs (9 atoms, 6×6×6 k-mesh): from 13 s (bands at 1 k-point) to 45 s (bands at 167 k-points) on 4 vCPUs (Intel Xeon), summing to 97 s.", "r²SCAN single point with band energies, 3 runs (9 atoms, 6×6×6 k-mesh): from 11 s (bands at 199 k-points) to 23 s (bands at 320 k-points) on 16 vCPUs (Intel Xeon), summing to 52 s.", "BoltzTraP2, band interpolation and Boltzmann transport (9 atoms, 2 bands, 398 irreducible k-points): 32 s on 4 vCPUs (Intel Xeon).", "Together these used 22 vCPU-minutes."]}}